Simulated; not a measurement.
{"property": "local vibrational modes of a defect", "host": "α-Al₂O₃", "formula": "Al2O3", "defect": "an interstitial H paired with an interstitial H", "symbol": "H_i–H_i", "charge": "0", "space_group_of_the_host": "R-3c", "series": ["Local modes of an interstitial H paired with another defect, in α-Al₂O₃", "Local modes of H_i–H_i in α-Al₂O₃, by charge", "Local modes of H_i–H_i(0) across hosts"], "method": "Every value is calculated by DFT, and not measured, in the plane-wave PAW program VASP 6.6.1, and is in the meta-GGA r²SCAN unless it's under another method's name. The cell has 80 sites, on the lattice of r²SCAN in our DFT code, with one mean-value k-point, a cutoff of 500 eV and the PAW files Al, H_GW and O_GW_new. Each run began with a rough one in PBEsol. The form and spin that it starts from were the lowest at this charge in HSE06, in a search of many sites, shapes and spins in our DFT code, on an earlier build, in which this charge is stable for some Fermi levels. That leaves out states whose carrier spreads into the host's bands. Such a search misses a lower form in about 4% of cases. r²SCAN relaxed that start, and moved each light atom (H#2 and H#1) by ±0.02 Å along three axes. The other force constants began as the perfect supercell's in r²SCAN, with guessed springs for new bonds. Those that a local mode needs were then calculated, by further moves along it, until at least 95% of it lay along calculated moves. That analysis is by our own code. To compare methods, the screened hybrid HSE06 and the GGAs PBEsol and RPBE were each set to relax the defect in that cell, and to move it there along the highest of those modes, up to three (only the highest of a degenerate set), allowing for a small change in their shape. All keep that one lattice. Each method's own would change its values. A stretch's anharmonic levels solve Schrödinger's equation on r²SCAN's curve along that mode alone. That leaves out its coupling to bends, rotation and the neighbours' own motion, which matters most for H between two atoms or in a strong hydrogen bond. There is no dispersion term, spin–orbit coupling, temperature or zero-point expansion of the lattice.", "lab_check": "For modes of H, r²SCAN passed a check against 43 measured lines, mostly stretches, in Si, Ge, III–V and II–VI compounds and oxides. Taking the anharmonic fundamental where one is given, it was 3.3% off on average and 12% at worst, and its changes between defects in one host were 15% off, with the right sign in all 61 that were over 3%. Ten of those stretches have only a harmonic value, which was 5% too high on average. With the same anharmonic shifts, HSE06 was about 4% off (mostly too high), PBEsol 6% (mostly too low) and RPBE 3%. Over both H and heavier atoms, 45 isotope shifts were 4.6% off. Most of the measured lines were read in abstracts, reviews and tables, and no mode in a gap of the host's bands was among them.", "known_error": "In 95 defects in oxides, nitrides and other crystals with wide gaps, a cell of about twice this size changed local modes by 0.5% on average and 2.6% at most, but for one that relaxed otherwise. A 2×2×2 k-mesh changed those of about 120 defects by 0.2% on average and 3% at most. Harder PAW files at 950 eV changed 115 defects' modes by 0.5% on average and 7% at most. Moving every atom changed three defects' by at most 0.2%. A mode near a band's edge can count as local in one cell and not in another, and one can be missed if it's weakly localised, above all in a gap, or if it lies mostly on a displaced neighbour. Under 1,000 cm⁻¹ HSE06's values, which come from its forces, are now and then rough. ", "definitions": "A local mode here lies outside the perfect crystal's phonon bands (over 1% above their top, or in a gap and 2.5% clear of them), and has at least 30% of its kinetic energy on the light atoms and their neighbours. The defect's other atoms may have modes of their own, which are given apart, and only where they were calculated and lie over 2% above the bands. The point group is that of the atoms within about 3 Å of the defect, to 0.05 Å. Modes that it makes degenerate are given as one, at their mean, since the cell's shape and its k-points can split them, and can lower the point group too. Wavenumbers are harmonic unless they're called anharmonic, and are for each element's commonest isotope. Whether a mode shows in infrared absorption or Raman scattering isn't calculated. A light atom's force constants and own wavenumbers are with every other atom held, along its three principal axes, and aren't lines of a spectrum. Its quartiles are those of the wavenumbers among which its kinetic energy along that axis is shared once all atoms move. Inside the host's bands these are rough, since they rest mostly on the perfect crystal's force constants, and are no sharp lines. A small v is a vacancy.", "structure_in_r²SCAN": {"shape": "One H lies between the sites, with 1 H at 0.71 Å, 3 O at 1.77 to 1.96 Å and 2 Al at 1.97 to 1.98 Å. One H lies between the sites, with 1 H at 0.71 Å, 3 O at 1.77 to 1.97 Å and 2 Al at 1.96 to 1.99 Å. Those two atoms are 0.71 Å apart.", "point_group": "Ci", "atoms_Å": {"H#1": "0.000 0.000 0.000", "H#2": "-0.426 0.569 0.024"}, "largest_force_left_eV/Å": 0.004}, "electrons_in_r²SCAN": {"net_spin_μB": 0, "least_gap_within_one_spin_at_the_k_point_eV": 7.39, "energies_of_other_net_spins_above_it_unrelaxed_eV": {"2 μB": 7.71}}, "top_of_the_host's_phonon_bands_in_r²SCAN": "877 cm⁻¹, from the force constants of a perfect cell of 190 sites. Those lack the long-range field of the longest longitudinal optical waves, which may lie higher, or in a gap. Without that field a gap among the optical bands can also close, and a mode in it then isn't listed.", "local_modes": [{"r²SCAN_wavenumber_cm⁻¹": 4741, "degeneracy": 1, "lies": "441% above the host's phonon bands", "motion": "It mainly stretches H#1–H#2.", "shares_of_its_kinetic_energy": {"H#1": 0.5, "H#2": 0.5}, "moves_for_a_longest_of_1": {"H#1": "0.60 -0.80 -0.03", "H#2": "-0.60 0.80 0.03"}, "changes_of_bonds_with_those_moves": {"H#1–H#2": 2.0}, "direction_of_H#2's_move": "88° from the c axis", "isotopes_in_r²SCAN": [{"change": "D in place of H at H#2 and H#1", "wavenumber_cm⁻¹": 3354, "shift_cm⁻¹": -1387.0, "ratio_of_H's_to_D's": 1.414}], "anharmonic_in_r²SCAN": {"fundamental_cm⁻¹": 4543, "change_from_the_harmonic_%": -4.2, "first_overtone_cm⁻¹": 8891, "fundamental_with_D_cm⁻¹": 3255, "ratio_of_H's_to_D's": 1.396, "change_in_H#1–H#2_in_Å_and_energy_in_eV": ["-0.302 4.542", "-0.151 0.695", "0.000 0.000", "0.151 0.353", "0.302 1.092", "0.454 1.954"]}, "by_method_cm⁻¹": {"r²SCAN": 4741, "HSE06": 4746, "PBEsol": 4438, "RPBE": 4627}, "methods'_range_as_%_of_their_mean": 6.6}, {"r²SCAN_wavenumber_cm⁻¹": 1269, "degeneracy": 1, "lies": "45% above the host's phonon bands", "motion": "The H₂ molecule mainly rattles as a whole.", "shares_of_its_kinetic_energy": {"H#2": 0.48, "H#1": 0.44}, "moves_for_a_longest_of_1": {"H#1": "0.18 -0.13 0.93", "H#2": "0.18 -0.13 0.98"}, "direction_of_H#2's_move": "13° from the c axis", "isotopes_in_r²SCAN": [{"change": "D in place of H at H#2 and H#1", "wavenumber_cm⁻¹": 942, "shift_cm⁻¹": -327.1, "ratio_of_H's_to_D's": 1.347}], "by_method_cm⁻¹": {"r²SCAN": 1269, "HSE06": 1267, "PBEsol": 1266, "RPBE": 1272}, "methods'_range_as_%_of_their_mean": 0.5}, {"r²SCAN_wavenumber_cm⁻¹": 1253, "degeneracy": 1, "lies": "43% above the host's phonon bands", "motion": "The H₂ molecule turns, and its turning is far from harmonic.", "shares_of_its_kinetic_energy": {"H#1": 0.51, "H#2": 0.47}, "moves_for_a_longest_of_1": {"H#1": "-0.02 0.02 -1.00", "H#2": "0.02 -0.02 0.96"}, "direction_of_H#1's_move": "1° from the c axis", "isotopes_in_r²SCAN": [{"change": "D in place of H at H#2 and H#1", "wavenumber_cm⁻¹": 898, "shift_cm⁻¹": -355.2, "ratio_of_H's_to_D's": 1.396}], "by_method_cm⁻¹": {"r²SCAN": 1253, "HSE06": 1305, "PBEsol": 1255, "RPBE": 1257}, "methods'_range_as_%_of_their_mean": 4.1}, {"r²SCAN_wavenumber_cm⁻¹": 1150, "degeneracy": 1, "lies": "31% above the host's phonon bands", "motion": "The H₂ molecule mainly rattles as a whole.", "shares_of_its_kinetic_energy": {"H#1": 0.46, "H#2": 0.46}, "moves_for_a_longest_of_1": {"H#1": "0.41 0.91 0.04", "H#2": "0.41 0.91 0.04"}, "direction_of_H#2's_move": "88° from the c axis", "isotopes_in_r²SCAN": [{"change": "D in place of H at H#2 and H#1", "no_value": "It then mixes with other modes, or no longer counts as local."}]}, {"r²SCAN_wavenumber_cm⁻¹": 1142, "degeneracy": 1, "lies": "30% above the host's phonon bands", "motion": "The H₂ molecule mainly rattles as a whole.", "shares_of_its_kinetic_energy": {"H#2": 0.46, "H#1": 0.46}, "moves_for_a_longest_of_1": {"H#1": "0.89 -0.40 -0.20", "H#2": "0.89 -0.40 -0.22"}, "direction_of_H#2's_move": "77° from the c axis", "isotopes_in_r²SCAN": [{"change": "D in place of H at H#2 and H#1", "no_value": "It then mixes with other modes, or no longer counts as local."}]}], "light_atoms_in_r²SCAN": [{"atom": "H#2", "neighbours_Å": {"H#1": 0.712}, "principal_axes": [{"axis": "-0.60 0.80 0.03", "force_constant_eV/Å²": 43.9, "own_wavenumber_cm⁻¹": 3443}, {"axis": "0.03 -0.01 1.00", "force_constant_eV/Å²": 5.62, "own_wavenumber_cm⁻¹": 1231}, {"axis": "0.80 0.60 -0.02", "force_constant_eV/Å²": 2.33, "own_wavenumber_cm⁻¹": 792}], "harmonic_zero_point_energy_saved_by_D_meV": 83}, {"atom": "H#1", "neighbours_Å": {"H#2": 0.712}, "principal_axes": [{"axis": "-0.60 0.80 0.03", "force_constant_eV/Å²": 43.9, "own_wavenumber_cm⁻¹": 3443}, {"axis": "0.03 -0.01 1.00", "force_constant_eV/Å²": 5.61, "own_wavenumber_cm⁻¹": 1231}, {"axis": "0.80 0.60 -0.01", "force_constant_eV/Å²": 2.32, "own_wavenumber_cm⁻¹": 792}], "harmonic_zero_point_energy_saved_by_D_meV": 83}], "bonds_by_method_Å": {"H#1–H#2": {"r²SCAN": 0.712, "HSE06": 0.716, "PBEsol": 0.739, "RPBE": 0.72}}, "host_crystal": {"primitive_cell_Å": ["-4.7596 0.0000 0.0000", "2.3798 -4.1219 0.0000", "-2.3798 1.3740 4.3321"], "supercell_matrices": {"80 sites": [[-2, -2, 0], [-2, 0, 0], [0, 0, -2]]}}, "run_times": ["r²SCAN relaxation, force constants and local modes, in VASP, in the small cell (82 atoms): 1,437 s on 16 vCPUs (AMD EPYC).", "HSE06 relaxation and displacements, in VASP, in the small cell (82 atoms): 1,434 s on 16 vCPUs (AMD EPYC).", "PBEsol relaxation and displacements, in VASP, in the small cell (82 atoms): 156 s on 16 vCPUs (AMD EPYC).", "RPBE relaxation and displacements, in VASP, in the small cell (82 atoms): 212 s on 16 vCPUs (AMD EPYC).", "r²SCAN single point at another spin, in VASP, in the small cell (82 atoms): 180 s on 16 vCPUs (AMD EPYC)."]}